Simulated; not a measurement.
{"formula": "K5BaZrAs4", "space_group": "Cc", "property": "Bader charges", "method": {"name": "r²SCAN+rVV10, with Bader's analysis of the density", "program": "our DFT code", "known_error": "In our tests on over 100 crystals, our DFT code's and VASP's mean charges of an element differed by 0.01 e in the median, and by about 0.3 e at most, in perchlorates, where our DFT code's match a calculation with all the electrons."}, "notes": ["Sites are numbered by element in the order of the structure's list, and are given only where an element's atoms differ by 0.05 e or more.", "A Bader charge is not an oxidation state: in a salt it's usually smaller, and in an alloy it also counts how the atoms share the space.", "Our own script averages the atoms' charges, and gives any maximum of the density on a bond between two like atoms of a non-metal or metalloid to those atoms.", "Electrons between the atoms, as in an electride, count as an atom's unless the density has a maximum there."], "caution": "The crystal's structure or ground state is in some doubt; see the notes after the results.", "structure": {"cell": {"a": 10.512, "b": 18.226, "c": 8.114, "beta": 91.23}, "sites": [["K", "4a", 0, 0.031, 0], ["K", "4a", 0.0028, 0.3634, 0.3211], ["K", "4a", 0.2202, 0.4302, 0.7936], ["K", "4a", 0.2877, 0.0684, 0.3354], ["K", "4a", 0.2931, 0.2641, 0.4971], ["Ba", "4a", 0.2035, 0.2345, 0.0013], ["Zr", "4a", 0.0029, 0.1658, 0.606], ["As", "4a", -0.0037, 0.3018, 0.7116], ["As", "4a", 0.0041, 0.1731, 0.286], ["As", "4a", 0.2052, 0.101, 0.7242], ["As", "4a", 0.292, 0.3981, 0.1921]], "relaxed_in": "r²SCAN+rVV10", "starting_structure": "a guess, made by putting other elements into another crystal's structure, and relaxing or resizing it with learned potentials"}, "values": {"mean_charges_e": {"K": 0.75, "Ba": 1.31, "Zr": 1.62, "As": -1.67}, "charges_of_unlike_sites_e": {"As1": -1.67, "As2": -1.65, "As3": -1.71, "As4": -1.65}, "mean_basin_volumes_Å3": {"K": 24.4, "Ba": 31.2, "Zr": 17.2, "As": 51.3}}, "ground_state": {"method": "r²SCAN+rVV10", "program": "our DFT code", "energy_above_hull_meV_per_atom": 23, "magnetic_order": "ferromagnetic", "kind_of_order_is_decided_in_this_method": false}, "notes_on_the_results": {"notes": ["The basins leave out 3% of the cell, where the density is under 0.001 electrons per bohr³.", "The remaining notes are on the crystal's structure and ground state.", "The magnetic order is undecided, since a rougher run with opposed spins, which are slight within the atomic spheres, ended near or below parallel spins and wasn't followed up. DFT often gives a metal weak moments that the real one lacks, so this one's may not be real.", "The ground state's Fermi level lies about 0.1 eV below a gap of about 1.5 eV, with 2 holes between them for every 22 atoms."]}, "run_times": {"this_property": ["Our DFT code, r²SCAN+rVV10 single point with Bader charges (22 atoms, 120 k-points, spin-polarised): 8.9 min on 16 vCPUs (Intel Xeon)."]}}